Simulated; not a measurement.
{"property": "how strain changes a point defect's energies", "host": "monoclinic ZrO2", "formula": "ZrO2", "defect": "N on a site of O paired with a vacancy of O", "symbol": "N_O–v_O", "method": "Plane-wave PAW DFT, in a supercell of 144 sites with one k-point away from Γ, Gaussian smearing of 0.01 eV and no symmetry, at 0 K and without vibrations, dispersion or spin–orbit coupling. Each charge starts from its own lowest site, structure and spin, which a search of many sites, rebonded shapes and random moves had found in r²SCAN and HSE06, without strain and with an older build. HSE06 relaxed the atoms to 0.005 eV/Å without strain, and to 0.01 at each strain of the series. DD-r²SCAN and r²SCAN each moved the atoms again, without strain. Each method has its own lattice and elastic constants, and its cutoff's middle is 510 eV in HSE06, 570 eV in DD-r²SCAN and 570 eV in r²SCAN. DD-r²SCAN is a dielectric-dependent global hybrid on r²SCAN, whose 20.6% of exact exchange is the inverse of r²SCAN's optical permittivity. Each relaxed cell was searched for lower electronic states, with an open shell's net spin held. A strained one starts from the unstrained structure and magnetic order, so another form may come lower under strain. Dipoles come from the stress less the perfect supercell's, averaged over the defect's own symmetry. Charged formation energies have Kumagai and Oba's correction, with r²SCAN's static permittivity and its slope in the strain. Their dipoles take the band edge's own slope, in place of the program's estimated offset.", "known_error": "Against measurements, and as a share of their mean size, HSE06 missed the volumes of 12 dopants in Si, Ge, GaAs and diamond by 20% on average, the pressure shifts of 16 levels in Si, Ge, GaAs and InP by 19%, and the traceless dipoles of 6 defects in Si and diamond by 26%, with every clear sign right. Most of those levels' shifts are largely the band's own. No other host was checked, and so no oxide or nitride.", "definitions": "Strain and stress are positive in tension. The conventional cell's a lies along x and its b in the plane of x and y, and tensors are listed as xx, yy, zz, yz, xz and xy. The elastic dipole is minus the formation energy's slope in the strain, with the atoms' chemical potentials fixed. The relaxation volume is that energy's slope in the pressure, where 1 Å³ is 6.24 meV/GPa. It's the crystal's change of volume at a fixed number of sites. An atom's listed neighbours are only its nearest, and may leave out bonds that are over about a tenth longer. So these volumes and the series leave out the new site that a vacancy's atom may take elsewhere, which its formation volume and enthalpy would include. A charged defect's values depend on where its electrons go, and have the Fermi level tied to the valence band's top unless they name the conduction band. Where a strain splits either edge, dipoles and slopes take its mean, while the series takes the highest valence state and the lowest conduction one. Under biaxial strain the crystal is a film on the named plane with a free face, and under uniaxial stress a bar along the named direction with free sides, both by linear elasticity. The values hold only for the printed form and its copies under the host's symmetry. Any form on an unlike site or along an unlike bond wasn't strained, though it can lie close in energy and have slopes of the other sign.", "notes": ["By the search it can also take the charge +4, +6 and +7, at which it wasn't strained.", "All the methods share a supercell and k-point that needn't have the host's symmetry. Where an unpaired electron has nearly equal orbitals to choose from, that can pick one or turn the dipole."], "host_crystal": {"space_group": "P2_1/c", "a_b_c_Å": {"HSE06": [5.15, 5.197, 5.323], "DD-r²SCAN": [5.135, 5.199, 5.305], "r²SCAN": [5.153, 5.225, 5.33]}, "β_in_HSE06_degrees": 99.6, "volume_per_atom_Å3": {"HSE06": 11.71, "DD-r²SCAN": 11.65, "r²SCAN": 11.8}, "bulk_modulus_GPa": {"HSE06": 203, "DD-r²SCAN": 185, "r²SCAN": 176}, "elastic_constants_in_HSE06_GPa": {"C11": 344, "C12": 177, "C13": 107, "C15": 45, "C22": 393, "C23": 170, "C25": -6, "C33": 293, "C35": 1, "C44": 87, "C46": -10, "C55": 92, "C66": 130}, "band_gap_eV": {"HSE06": 5.3, "DD-r²SCAN": 6.02, "r²SCAN": 4.15}, "gap_under_pressure_meV_per_GPa": {"HSE06": -3.6, "DD-r²SCAN": 1.9, "r²SCAN": 0.8}, "dipole_to_add_per_unit_charge_for_the_conduction_band_in_HSE06_eV": [0.1, 3.7, -3.5, 0.0, -2.1, 0.0]}, "states": [{"charge": 1, "net_spin_μB": 0, "structure_in_HSE06": {"point_group_within_0.1_Å": "1", "in_words": "One N has 2 Zr at 2.07 to 2.11 Å and 2 Zr at 2.27 to 2.31 Å, and lies 0.36 Å from a site of O, which in the perfect crystal has 4 neighbours at a mean 2.21 Å. A site of O, which in the perfect crystal has 3 neighbours at a mean 2.08 Å, is empty, with 3 Zr at 2.27 to 2.30 Å from its middle.", "nearest_atoms_Å": ["N 1.00 0.22 0.40", "Zr -0.19 -0.93 1.64", "Zr 0.34 1.44 -1.20", "Zr 2.36 -1.26 -0.66", "Zr -2.91 -1.40 -0.73", "Zr 1.95 1.71 1.88"]}, "Bader_charges_and_volumes_in_HSE06": "N -1.79 e and 16.1 Å³; the perfect host's O -1.36 e and 12.7 Å³; the perfect host's Zr +2.73 e and 9.8 Å³", "elastic_dipole_eV": {"HSE06": [-0.7, 0.6, 2.4, -0.6, 0.4, 3.1], "DD-r²SCAN": [-0.5, 0.7, 2.6, -0.5, 0.4, 3.0], "r²SCAN": [-0.3, 0.7, 2.4, -0.5, 0.3, 2.8]}, "relaxation_volume_Å3": {"HSE06": 0.7, "DD-r²SCAN": 1.0, "r²SCAN": 1.0}, "relaxation_volume_with_the_Fermi_level_at_the_conduction_band_Å3": {"HSE06": 0.1, "DD-r²SCAN": 1.3, "r²SCAN": 1.2}, "slopes_of_the_formation_energy": {"meV_per_%_of_biaxial_strain": {"(0 0 1)": {"HSE06": 26, "DD-r²SCAN": 26, "r²SCAN": 22}}, "meV_per_%_of_strain_under_uniaxial_stress": {"[1 0 0]": {"HSE06": 15, "DD-r²SCAN": 11, "r²SCAN": 9}}}}, {"charge": 0, "net_spin_μB": 1, "structure_in_HSE06": {"point_group_within_0.04_Å": "1", "in_words": "One N has 4 Zr at 2.09 to 2.23 Å, and lies 0.20 Å from a site of O, which in the perfect crystal has 4 neighbours at a mean 2.21 Å. A site of O, which in the perfect crystal has 3 neighbours at a mean 2.08 Å, is empty, with 3 Zr at 2.15 to 2.21 Å from its middle. The largest moments, in μB, are 0.31 on Zr, 0.22 on Zr and 0.20 on Zr.", "nearest_atoms_Å": ["N 1.07 0.23 0.42", "Zr -0.28 -0.91 1.54", "Zr 0.21 1.34 -1.16", "Zr -2.86 -1.36 -0.72", "Zr 1.88 1.69 1.86", "Zr 2.30 -1.27 -0.68"]}, "Bader_charges_and_volumes_in_HSE06": "N -1.81 e and 15.0 Å³", "elastic_dipole_eV": {"HSE06": [0.2, -0.7, -0.4, -0.4, -0.6, 1.0], "DD-r²SCAN": [0.9, -0.6, 1.0, -0.3, -0.8, 0.7], "r²SCAN": [0.9, -0.5, 0.9, -0.3, -0.7, 0.7]}, "relaxation_volume_Å3": {"HSE06": -0.1, "DD-r²SCAN": 1.0, "r²SCAN": 1.0}, "slopes_of_the_formation_energy": {"meV_per_%_of_biaxial_strain": {"(0 0 1)": {"HSE06": -1, "DD-r²SCAN": 5, "r²SCAN": 3}}, "meV_per_%_of_strain_under_uniaxial_stress": {"[1 0 0]": {"HSE06": -8, "DD-r²SCAN": -16, "r²SCAN": -15}}}}, {"charge": -1, "net_spin_μB": 0, "structure_in_HSE06": {"point_group_within_0.1_Å": "1", "in_words": "One N has 4 Zr at 2.09 to 2.22 Å, and lies on a site of O, which in the perfect crystal has 4 neighbours at a mean 2.21 Å. A site of O, which in the perfect crystal has 4 neighbours at a mean 2.21 Å, is empty, with 4 Zr at 2.15 to 2.27 Å from its middle.", "nearest_atoms_Å": ["N 0.23 -1.23 0.09", "Zr 0.92 0.16 1.50", "Zr -0.83 -0.27 -1.50", "Zr -1.28 -2.37 1.08", "Zr 1.36 2.33 -1.09", "Zr 1.33 -2.79 -1.05", "Zr -1.32 2.79 1.12"]}, "Bader_charges_and_volumes_in_HSE06": "N -1.78 e and 14.1 Å³", "elastic_dipole_eV": {"HSE06": [5.2, -0.1, -1.7, 0.5, 0.2, -0.1], "DD-r²SCAN": [6.1, -0.2, -0.1, 0.5, 0.0, -0.1], "r²SCAN": [5.7, -0.2, -0.4, 0.5, 0.2, -0.1]}, "relaxation_volume_Å3": {"HSE06": 1.0, "DD-r²SCAN": 2.2, "r²SCAN": 2.0}, "relaxation_volume_with_the_Fermi_level_at_the_conduction_band_Å3": {"HSE06": 1.6, "DD-r²SCAN": 1.9, "r²SCAN": 1.9}, "slopes_of_the_formation_energy": {"meV_per_%_of_biaxial_strain": {"(0 0 1)": {"HSE06": -66, "DD-r²SCAN": -61, "r²SCAN": -59}}, "meV_per_%_of_strain_under_uniaxial_stress": {"[1 0 0]": {"HSE06": -54, "DD-r²SCAN": -62, "r²SCAN": -57}}}}], "levels": [{"transition": "(+1/0)", "above_the_valence_band_eV": {"HSE06": 4.01, "DD-r²SCAN": 4.34, "r²SCAN": 3.2}, "growth_of_its_distance_from_the_valence_band_meV_per_GPa": {"HSE06": -4, "DD-r²SCAN": 0, "r²SCAN": 0}, "growth_of_its_distance_from_the_conduction_band_meV_per_GPa": {"HSE06": 1, "DD-r²SCAN": 2, "r²SCAN": 1}}, {"transition": "(0/-1)", "notes": ["These charges' lowest forms are different centres, on unlike sites, along unlike axes or with their parts exchanged. So this level and its shifts hold only if the defect can move from one to the other."], "above_the_valence_band_eV": {"HSE06": 4.4, "DD-r²SCAN": 4.88, "r²SCAN": 3.66}, "growth_of_its_distance_from_the_valence_band_meV_per_GPa": {"HSE06": 7, "DD-r²SCAN": 7, "r²SCAN": 6}, "growth_of_its_distance_from_the_conduction_band_meV_per_GPa": {"HSE06": -10, "DD-r²SCAN": -6, "r²SCAN": -5}}], "agreement_of_the_methods": "Each of the defect's volumes and slopes has 3 methods. Of the 13 that aren't close to zero, they differ on the sign of 2 (the volume of the charge 0 and the shift of (+1/0) from the valence band), and their range is a median 38% of the largest size. They differ on the order of the charges' volumes.", "series_in_HSE06": {"hydrostatic_pressure": {"volume_change_%": [-1.5, 0.0, 1.5], "pressure_GPa": [2.91, 0.0, -3.05], "band_gap_eV": [5.294, 5.296, 5.311], "charge_+1": {"change_in_formation_energy_meV": [11, 0, -16], "the_same_at_the_conduction_band_meV": [9, 0, -1], "mean_distance_from_N_to_its_4_nearest_Zr_Å": [2.175, 2.189, 2.204], "mean_distance_from_an_empty_site_of_O_to_its_neighbours_Å": [2.271, 2.285, 2.302]}, "charge_0": {"change_in_formation_energy_meV": [5, 0, 4], "mean_distance_from_N_to_its_4_nearest_Zr_Å": [2.147, 2.159, 2.172], "mean_distance_from_an_empty_site_of_O_to_its_neighbours_Å": [2.159, 2.172, 2.189]}, "charge_-1": {"change_in_formation_energy_meV": [26, 0, -14], "mean_distance_from_N_to_its_4_nearest_Zr_Å": [2.136, 2.147, 2.158], "mean_distance_from_an_empty_site_of_O_to_its_neighbours_Å": [2.185, 2.2, 2.217]}, "(+1/0)_above_the_valence_band_eV": [4.0, 4.006, 4.026], "(0/-1)_between_different_centres_above_the_valence_band_eV": [4.422, 4.401, 4.382]}, "biaxial_strain_on_(0 0 1)": {"strain_%": [-2.0, -1.0, 0.0, 1.0, 2.0], "stress_GPa": [-8.19, -4.09, 0.0, 3.97, 7.74], "volume_change_per_unit_strain": 1.05, "band_gap_eV": [5.553, 5.396, 5.296, 5.226, 5.17], "rise_of_the_valence_top_beyond_its_mean_slope_meV": [-42, -12, 0, -10, -36], "charge_+1": {"change_in_formation_energy_meV": [-104, -41, 0, 13, 2], "the_same_at_the_conduction_band_meV": [152, 59, 0, -57, -124], "mean_distance_from_N_to_its_4_nearest_Zr_Å": [2.177, 2.182, 2.189, 2.197, 2.205], "mean_distance_from_an_empty_site_of_O_to_its_neighbours_Å": [2.258, 2.27, 2.285, 2.301, 2.317]}, "charge_0": {"change_in_formation_energy_meV": [-8, -3, 0, -5, -18], "mean_distance_from_N_to_its_4_nearest_Zr_Å": [2.146, 2.152, 2.159, 2.167, 2.175], "mean_distance_from_an_empty_site_of_O_to_its_neighbours_Å": [2.14, 2.155, 2.172, 2.191, 2.209]}, "charge_-1": {"change_in_formation_energy_meV": [144, 71, 0, -63, -122], "mean_distance_from_N_to_its_4_nearest_Zr_Å": [2.138, 2.142, 2.147, 2.152, 2.158], "mean_distance_from_an_empty_site_of_O_to_its_neighbours_Å": [2.182, 2.19, 2.2, 2.211, 2.222]}, "(+1/0)_above_the_valence_band_eV": [4.102, 4.045, 4.006, 3.988, 3.986], "(0/-1)_between_different_centres_above_the_valence_band_eV": [4.553, 4.474, 4.401, 4.343, 4.297]}, "uniaxial_stress_along_[1 0 0]": {"strain_%": [-1.0, 0.0, 1.0], "stress_GPa": [-2.3, 0.0, 2.43], "volume_change_per_unit_strain": 0.47, "band_gap_eV": [5.296, 5.296, 5.285], "charge_+1": {"change_in_formation_energy_meV": [-14, 0, 13], "the_same_at_the_conduction_band_meV": [-14, 0, 2], "mean_distance_from_N_to_its_4_nearest_Zr_Å": [2.187, 2.189, 2.192], "mean_distance_from_an_empty_site_of_O_to_its_neighbours_Å": [2.281, 2.285, 2.29]}, "charge_0": {"change_in_formation_energy_meV": [8, 0, -8], "mean_distance_from_N_to_its_4_nearest_Zr_Å": [2.157, 2.159, 2.162], "mean_distance_from_an_empty_site_of_O_to_its_neighbours_Å": [2.168, 2.172, 2.178]}, "charge_-1": {"change_in_formation_energy_meV": [54, 0, -54], "mean_distance_from_N_to_its_4_nearest_Zr_Å": [2.145, 2.147, 2.149], "mean_distance_from_an_empty_site_of_O_to_its_neighbours_Å": [2.197, 2.2, 2.204]}, "(+1/0)_above_the_valence_band_eV": [4.028, 4.006, 3.986], "(0/-1)_between_different_centres_above_the_valence_band_eV": [4.447, 4.401, 4.354]}}, "run_times": ["HSE06 relaxation and search for lower states of the perfect supercell, in the DFT code (144 atoms): 37 s on one H200.", "HSE06 relaxation and search for lower states, in the DFT code, 3 runs (143 atoms): 33 to 44 s each on one H200.", "HSE06 relaxations and searches for lower states under strain of the perfect supercell, in the DFT code, 2 runs (144 atoms): 54 to 107 s each on one H100.", "HSE06 relaxations and searches for lower states under strain of the perfect supercell, in the DFT code (144 atoms): 51 s on one H200.", "HSE06 relaxations and searches for lower states under strain, in the DFT code, 3 runs (143 atoms): 165 to 254 s each on one H200.", "DD-r²SCAN relaxation and search for lower states of the perfect supercell, in the DFT code (144 atoms): 49 s on one H200.", "DD-r²SCAN relaxation and search for lower states, in the DFT code, 3 runs (143 atoms): 47 to 57 s each on one H200.", "r²SCAN relaxation and search for lower states of the perfect supercell, in the DFT code (144 atoms): 147 s on 8 vCPUs (AMD EPYC).", "r²SCAN relaxation and search for lower states, in the DFT code, 3 runs (143 atoms): 249 to 627 s each on 8 vCPUs (Intel Xeon)."]}